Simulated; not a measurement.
{"property": "segregation of a dopant, solute or vacancy to a planar fault", "host": "ZnO", "host_structure": "wurtzite", "fault": "prismatic stacking fault on (1 1 -2 0), with a shift of 1/2[1 -1 0 1]", "guest": "As on a site of O, at a charge of −1", "series": ["Guests on sites of O at the prismatic stacking fault on (1 1 -2 0), with a shift of 1/2[1 -1 0 1] in wurtzite ZnO"], "definition": "A segregation energy is that of the cell with the guest at a site, less that with it at the reference, 12.2 Å from the fault's middle. A negative one means that the fault binds the guest. The cell has a uniform background of opposite charge, and no free carriers. The record is for this charge alone, which needn't be the stable one.", "method": "r²SCAN, with plane waves and PAW, in a fixed periodic cell of 240 sites, in which the faults lie 24 Å apart and the guest 10.4 Å from its images. The learned potential PET-MAD, which knows no charge, relaxed 24 starts, with the guest or its neighbours pushed off each site. r²SCAN relaxed every atom, from each ideal site and from a form off it, shaken and without symmetry. The plane waves faded out smoothly about a cutoff of 540 eV, with Gaussian smearing of 0.01 eV, and energies are taken to zero width. The k-mesh was 2×2×1, shifted off Γ. The DFT code's search for lower electronic states ran on each final structure, and included magnetic ones. HSE06 and PBEsol repeated the main sites as single points on r²SCAN's structures, at 510 and 510 eV. The structures were scaled by 0.999 for PBEsol, which brings the pure host to that functional's own volume. There is no spin–orbit coupling, and no vibration or temperature. Neighbours are listed out to 2.40 Å, or to 1.22 times the nearest one's distance if that is more.", "known_errors": "No segregation energy has been checked against a measurement. Wider or longer cells moved ten guests' energies by 0.003 eV (3%) on average, and at most by 0.019. A search with about three times the starts, and harder shakes, changed one of 32 cases drawn at random by over 0.01 eV: an interstitial H, by 0.08. None of those guests had a lone pair.", "segregation_energy_on_the_site_nearest_the_fault's_middle_eV": {"r2SCAN": -0.459, "HSE06": -0.492, "PBEsol": -0.437}, "agreement": "The methods agree on the sign. They span 0.055, or 12% of their mean size.", "sites": [{"height_ang": -0.93, "segregation_energy_eV": {"r2SCAN": -0.459, "HSE06": -0.492, "PBEsol": -0.437}, "r2SCAN": {"without_the_guest": {"neighbours_ang": "1 Zn at 1.936, 1 Zn at 1.970, 1 Zn at 1.975, 1 Zn at 2.062", "bader_charge_e": -1.29}, "neighbours_ang": "2 Zn at 2.312, 1 Zn at 2.343, 1 Zn at 2.548, 1 Zn at 2.768", "move_off_the_site_ang": 0.82, "bader_charge_e": -0.95, "gap_on_a_mesh_that_misses_the_band_edges_eV": 1.0}}, {"height_ang": -2.54, "segregation_energy_eV": {"r2SCAN": 0.009, "HSE06": 0.034, "PBEsol": 0.04}, "r2SCAN": {"without_the_guest": {"neighbours_ang": "1 Zn at 1.932, 2 Zn at 1.973, 1 Zn at 1.976", "bader_charge_e": -1.29}, "neighbours_ang": "1 Zn at 2.250, 2 Zn at 2.288, 1 Zn at 2.294", "move_off_the_site_ang": 0.08, "bader_charge_e": -0.9, "gap_on_a_mesh_that_misses_the_band_edges_eV": 0.93}}, {"height_ang": 4.15, "segregation_energy_eV": {"r2SCAN": 0.026}, "r2SCAN": {"without_the_guest": {"neighbours_ang": "2 Zn at 1.969, 2 Zn at 1.976", "bader_charge_e": -1.29}, "neighbours_ang": "2 Zn at 2.285, 1 Zn at 2.290, 1 Zn at 2.301", "move_off_the_site_ang": 0.06, "bader_charge_e": -0.93, "gap_on_a_mesh_that_misses_the_band_edges_eV": 0.97}}, {"height_ang": -5.77, "segregation_energy_eV": {"r2SCAN": 0.001}, "r2SCAN": {"without_the_guest": {"neighbours_ang": "3 Zn at 1.970, 1 Zn at 1.979", "bader_charge_e": -1.29}, "neighbours_ang": "3 Zn at 2.287, 1 Zn at 2.302", "move_off_the_site_ang": 0.07, "bader_charge_e": -0.93, "gap_on_a_mesh_that_misses_the_band_edges_eV": 0.99}}, {"height_ang": 10.62, "segregation_energy_eV": {"r2SCAN": 0.001}, "r2SCAN": {"without_the_guest": {"neighbours_ang": "3 Zn at 1.971, 1 Zn at 1.979", "bader_charge_e": -1.29}, "neighbours_ang": "3 Zn at 2.287, 1 Zn at 2.302", "move_off_the_site_ang": 0.08, "bader_charge_e": -0.93, "gap_on_a_mesh_that_misses_the_band_edges_eV": 1.02}}, {"height_ang": 12.24, "role": "the reference", "stands_at_eV": 0.0, "r2SCAN": {"without_the_guest": {"neighbours_ang": "3 Zn at 1.971, 1 Zn at 1.979", "bader_charge_e": -1.29}, "neighbours_ang": "3 Zn at 2.287, 1 Zn at 2.302", "move_off_the_site_ang": 0.08, "bader_charge_e": -0.93, "gap_on_a_mesh_that_misses_the_band_edges_eV": 1.02}}], "clean_fault_r2SCAN": {"energy_mJ_per_m2": 522, "expansion_along_the_normal_ang": 0.215, "volume_for_each_site_ang3": 11.92}, "perfect_crystal_r2SCAN": {"space_group": "P6_3mc (186)", "unstrained_cell_to_which_the_indices_refer": {"a_ang": 3.236, "b_ang": 3.236, "c_ang": 5.212, "alpha": 90.0, "beta": 90.0, "gamma": 120.0}, "bulk_modulus_at_fixed_shape_and_sites_GPa": 150, "unstrained_gap_eV": 1.26}, "structures_r2SCAN": {"about": "The atoms are those nearest the guest, in Å from it, with z along the fault's normal.", "cell_ang": [[10.423, 0.0, 0.0], [0.0, 11.208, 0.0], [-2.606, 0.0, 24.482]], "at_a_height_of_-0.93_ang": ["As 0.000 0.000 0.000", "Zn -0.771 0.256 -2.163", "Zn -0.828 -0.956 1.936", "Zn 2.210 -0.730 -0.272", "Zn -0.617 -2.452 -0.315", "Zn -0.603 2.685 -0.294", "O -0.036 2.142 -2.122", "Zn -3.142 -0.749 -0.277", "O -0.026 -2.815 1.612", "O -0.020 2.905 1.626", "Zn 1.911 1.937 -1.920", "O 2.771 -0.857 1.675", "O 2.723 0.132 -1.978", "O -2.786 -0.882 1.707", "O -0.038 0.066 3.399", "O -2.754 0.138 -1.996"], "at_the_reference": ["As 0.000 0.000 0.000", "Zn -0.765 1.069 1.870", "Zn -0.765 1.069 -1.870", "Zn -0.760 -2.158 0.000", "Zn 2.302 0.005 0.001", "Zn -3.077 0.003 -0.001", "O 2.757 -1.939 0.000", "O 2.755 0.975 1.688", "O 2.755 0.975 -1.686", "O -2.751 -1.971 -0.001", "O -0.035 -2.940 1.682", "O -0.035 -2.940 -1.682", "O -0.036 2.914 1.727", "O -0.036 2.914 -1.727", "O -2.755 0.988 1.714", "O -2.756 0.987 -1.716", "O -0.039 0.025 3.402", "O -0.039 0.025 -3.402"]}, "run_times": ["r²SCAN relaxation of the perfect crystal, in the DFT code (4 atoms): 13 s on 8 vCPUs (AMD EPYC).", "a search of a boundary's structures on the learned potential PET-MAD (60 atoms): 88 s on 16 vCPUs (AMD EPYC).", "r²SCAN relaxation of a fault, with single points of it and of the perfect crystal, in the DFT code (60 atoms): 965 s on 16 vCPUs (Intel Xeon).", "a search of a guest's sites and forms on the learned potential PET-MAD (240 atoms): 193 s on 16 vCPUs (AMD EPYC).", "r²SCAN runs of the wide cell without a guest, in the DFT code, 2 runs (240 atoms): 56 to 194 s each on 16 vCPUs (AMD EPYC, Intel Xeon).", "r²SCAN relaxation and single point of a guest at one site, in the DFT code, 12 runs (240 atoms): 375 to 4,221 s each on 16 vCPUs (AMD EPYC, Intel Xeon).", "HSE06 single points on r²SCAN's structures, in the DFT code (240 atoms): 87 s on one H100.", "PBEsol search for the perfect crystal's volume, in the DFT code (4 atoms): 4 s on 8 vCPUs (AMD EPYC).", "PBEsol single points on r²SCAN's structures, in the DFT code, 3 runs (240 atoms): 409 to 529 s each on 16 vCPUs (AMD EPYC, AMD EPYC 9755)."]}